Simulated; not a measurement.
{"reaction": "MoO2F2 + SiH2I2 → MoO2FI + SiH2FI", "what": "Exchange of ligands in the gas: F on Mo changes places with I on the Si of SiH2I2.", "about": "One reaction of two uncharged molecules in the gas. The first is a precursor for atomic layer or chemical vapour deposition, a fragment of one or the product of its earlier exchanges, and the other a co-reactant, etchant, by-product or radical that it may meet. Such reactions run where doses overlap, and are only analogues of those on a surface. The reaction was listed by rule, so the same pair may react faster in another way, and its molecules may never have been made. Each is taken as a monomer, though some, such as BH3 and many of Al's, dimerise. Formulas show which atoms are joined, and no multiple bonds.", "method": {"program": "PySCF 2.15.1, in Gaussian basis sets with density fitting. Elements beyond Kr have scalar-relativistic core potentials, and lighter ones no relativity.", "search": "The learned potential OrbMol-v2 searched each molecule's shapes, conformers and spins. It sought the path from random guesses with the bonds half made, and by drawing the free molecules together, and followed each saddle down on both sides. Isomers of one complex are taken to interconvert freely.", "structures": "The lowest few forms of each molecule and the lowest path's saddles were relaxed in ωB97X-D3(BJ), in def2-TZVP with def2-SVP on C and H. So were that path's intermediates, and the reactants' complex and the deepest one where the potential binds them by over 34 kJ/mol, in one whole spin. That functional also gave the harmonic vibrations (by finite differences), the dipoles, the Mayer bond orders and the Hirshfeld charges, whose free atoms are spherical, spin-restricted Hartree–Fock ones.", "energies": "Single points on those structures in def2-TZVPD, with no counterpoise correction. ωB97M-V is the main method, and each molecule has the spin that is lowest in it. Open shells are unrestricted, and so is a singlet saddle, pair's complex or molecule with a partly filled d shell, where ωB97X-D3(BJ) finds that lower. Those states were tested for stability only in that functional, from which the others start. The d⁰ molecules of Cr, Ru and Os were tested too, unless a doubt says otherwise, but are taken as open shells only where all four functionals prefer that by 8 kJ/mol or more, since exact exchange favours it. Other singlet molecules are restricted and untested. r²SCAN has no exact exchange, and usually puts barriers too low. Spin–orbit coupling is left out, but for the levels of free O, OH and halogen atoms, which are from separate first-order PBE0 runs in our DFT code.", "CCSD(T)": "On restricted Hartree–Fock orbitals with a frozen core, in def2-TZVPP, plus MP2's change on going to def2-QZVPP. It isn't extrapolated to a complete basis. Transition metals' outer s and p shells, and the d shells of Ga to Br and In to I, are correlated in these valence bases with no counterpoise correction, which overbinds their saddles and complexes (by up to 26 kJ/mol, or 39%, in a few tests in MP2).", "thermal_terms": "Ideal gases at 1 bar, of rigid rotors with unscaled harmonic vibrations, each in one conformer. The entropy of modes under about 100 cm⁻¹ is damped by Grimme's formula. All the methods share these terms.", "rates": "Transition-state theory from the free reactants over each saddle, with Eckart's tunnelling. That is in series with their meeting, as hard spheres 5 Å across, and with the products' parting, by detailed balance with such a meeting (or for a single product, with its falling apart at kT/h). They're forward rates, in the limit of high pressure, with any complex in a steady state. An error of 10 kJ/mol changes one eightfold at 300 °C. The shared entropies' error can be tenfold too, and isn't in the spread."}, "known_errors": ["Against measurements on small molecules, ωB97M-V missed three of our five marks. Its reaction enthalpies are off by 7 kJ/mol on average (8%) in 27 cases with no transition metal, which passed, and by 20 (24%) in 14 with one, which missed. Its 16 rates of abstraction are off threefold on average, which passed. Its 12 other rates are off twentyfold, and their changes between like cases by 106%, which missed. The worst are its only two of transition metals: Ti(NMe2)4 with NH3 is ten million times too slow, for no known reason, and Fe(CO)4 with H2, which changes spin, 20,000 times too fast. Its 20 activation energies are off by 7 kJ/mol (42%), which missed. In that order CCSD(T), which lacks that Ti case, is off by 6%, 16%, elevenfold, eightfold and 21%. Four more cases have no calculated rate. Nearly all the rates are of silanes and germanes, and none is of Mo, W, Ru, Rh or Ir, nor of an exchange between centres, a silylation, an addition to an oxo or a transfer of O.", "In 47 random cases with a rate, most of them small, a separate search from other random starts gave one over ten times higher in 1 (2%), by 300,000 times, and over ten times lower in 2.", "DFT refines only the potential's lowest saddle for a stage, unless that fails. "], "molecules": {"MoO2F2": {"spin": "singlet", "reacting_bonds": ["Mo–F 1.84 Å, order 0.82"], "charges_e": ["Mo +1.10"], "dipole_D": 0.82, "symmetry_number": 2}, "SiH2I2": {"spin": "singlet", "reacting_bonds": ["Si–I 2.41 Å, order 1.18"], "charges_e": ["Si +0.24"], "dipole_D": 0.84, "symmetry_number": 2}, "MoO2FI": {"spin": "singlet", "reacting_bonds": ["Mo–I 2.58 Å, order 1.11"], "charges_e": ["Mo +0.92"], "dipole_D": 1.53, "symmetry_number": 1}, "SiH2FI": {"spin": "singlet", "reacting_bonds": ["Si–F 1.60 Å, order 1.11"], "charges_e": ["Si +0.39"], "dipole_D": 1.24, "symmetry_number": 1}}, "reaction_enthalpy_at_298_K_kJ_mol": {"ωB97M-V": -50.7, "PW6B95-D3(BJ)": -55.6, "PBE0-D3(BJ)": -48.7, "r²SCAN-D4": -51.5, "CCSD(T)": -66.3, "range": "17.6 kJ/mol, 32% of their mean size", "signs": "agree"}, "of_which_zero_point_kJ_mol": 1.2, "reaction_entropy_at_298_K_J_mol_K": 12.3, "ωB97M-V_reaction_free_energy_at_1_bar_kJ_mol": {"100 °C": -55.4, "200 °C": -56.7, "300 °C": -58.1, "400 °C": -59.4}, "paths": [{"whole_spin": "singlet", "tries": 216, "path": "The lowest found. A lower one may exist.", "stages": [{"saddle_between": "the reactants' complex and the products' complex, by descents in DFT", "imaginary_mode_cm-1": "121i", "enthalpy_over_the_free_reactants_at_298_K_kJ_mol": {"ωB97M-V": 40.1, "PW6B95-D3(BJ)": 30.2, "PBE0-D3(BJ)": 38.2, "r²SCAN-D4": 39.5, "CCSD(T)": 28.0, "range": "12.1 kJ/mol, 34% of their mean size", "signs": "agree"}, "of_which_zero_point_kJ_mol": 3.0, "entropy_at_298_K_J_mol_K": -173.9, "parting": ["Mo–F 2.22 Å, order 0.24", "Si–I 2.70 Å, order 0.61"], "forming": ["Mo–I 2.70 Å, order 0.82", "Si–F 1.78 Å, order 0.63"], "charge_on_the_first_reactants_atoms_e": -0.09, "structure_Å": "Mo 0.00 0.00 0.00; F -0.83 1.93 0.72; F -1.81 -0.36 0.03; O 0.49 0.53 -1.49; O 0.68 -1.50 0.18; I 1.56 4.44 3.10; Si 0.07 3.27 1.48; H 0.50 3.86 0.20; H -1.18 3.68 2.12; I 1.70 1.13 1.76"}]}], "rates": {"°C": [100, 200, 300, 400], "log10_rate_constant_cm3_per_molecule_and_s": {"ωB97M-V": [-21.2, -19.9, -19.1, -18.4], "PW6B95-D3(BJ)": [-19.8, -18.8, -18.1, -17.7], "PBE0-D3(BJ)": [-20.9, -19.7, -18.9, -18.3], "r²SCAN-D4": [-21.1, -19.9, -19.0, -18.4], "CCSD(T)": [-19.5, -18.6, -17.9, -17.5], "range": [1.7, 1.3, 1.2, 0.9]}, "ωB97M-V_log10_chance_per_collision": [-11.5, -10.3, -9.5, -8.9], "ωB97M-V_limited_at_300_°C_by": "a saddle", "ωB97M-V_tunnelling_factor_at_the_highest_saddle": [1.0, 1.0, 1.0, 1.0]}, "run_times": ["search over shapes, conformers and spins, with the learned potential OrbMol-v2, 4 runs (5 atoms): 8 to 18 s each on 4 vCPUs (AMD EPYC, Intel Xeon).", "ωB97X-D3(BJ) relaxations and vibrations, and single points in four functionals, in PySCF, 2 runs (5 atoms): 117 to 244 s each on 8 vCPUs (AMD EPYC).", "ωB97X-D3(BJ) relaxations and vibrations, and single points in four functionals, in PySCF, 2 runs (5 atoms): 83 to 118 s each on 4 vCPUs (AMD EPYC, Intel Xeon).", "search for a reaction's path, with the learned potential OrbMol-v2, 2 runs (10 atoms): 238 to 414 s each on 16 vCPUs (AMD EPYC).", "ωB97X-D3(BJ) saddle search and vibrations, and single points in four functionals, in PySCF (10 atoms): 3,314 s on 16 vCPUs (AMD EPYC).", "CCSD(T) in a triple-zeta basis, and MP2 in that and a quadruple-zeta one, in PySCF (10 atoms): 4,366 s on 32 vCPUs (AMD EPYC).", "CCSD(T) in a triple-zeta basis, and MP2 in that and a quadruple-zeta one, in PySCF, 3 runs (5 atoms): 122 to 484 s each on 8 vCPUs (AMD EPYC).", "CCSD(T) in a triple-zeta basis, and MP2 in that and a quadruple-zeta one, in PySCF (5 atoms): 98 s on 4 vCPUs (AMD EPYC)."]}